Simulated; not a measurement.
{"material": "Pnma La₂S₃(101) on R-3m KNdS₂(10-14)", "family": "junctions of semiconductors and insulators", "design": {"substrate": "KNdS2", "film": "La2S3", "fit": 1}, "method": "Our DFT code. r²SCAN+rVV10 with PAW at 480 eV and a dipole correction, on two stoichiometric slabs that meet at one interface, in vacuum. A metal's slab is about 12 Å thick, and another's about 18 to 22 Å, or less in the densest crystals. The learned potential PET-MAD, with D3, thins the strained film, relaxes each slab's far face, and searches the placings of a few stored endings. It moves a magnetic metal, and some other magnets, only as a whole, and those thin as a usual metal does. For up to three pairs of endings, DFT then relaxes up to 6 Å on each side of the interface, with the rest of the film rigid, and the same atoms of each slab alone. The values are those of the pair with the highest work of separation less the cost of its two cuts, which is the potential's less what the bare slabs gain in DFT. Band edges are the unstrained bulk crystals' in HSE06, plus spin–orbit shifts from r²SCAN in VASP where an element is as heavy as Cu (in a magnet, only with Se, Br, Te or I). They are lined up by the atoms' potentials in each slab's middle, and followed to the interface along any field there. Where a metal's carriers enter r²SCAN's own bands, they are read just behind the relaxed atoms. The crystals were relaxed once beforehand in VASP's r²SCAN+rVV10, and PET-MAD ranked their faces.", "check_against_measurements": {"summary": "The valence offsets were compared with published measurements on 103 pairs, whatever face was measured, and the conduction offsets on 40, many of them derived from measured gaps. They were 0.91 and 0.93 eV off (root mean square). Half of the valence offsets were within 0.38 eV, but 19 missed by over 1 eV, and the worst by 3.9 eV. Sorted afterwards, those with a face that is said to be made neutral by a partly filled plane, or with a warning of a field, did no better than predicting no change, and those with a gap of over 6 eV were about 1.2 eV off. The work and the dipole are unchecked. About a fifth of the library was added after this comparison: most of its magnets, ordered alloys and semimetals, every crystal of over 24 atoms, and those with Pr, Nd or a noble gas.", "properties": {"valence offset": {"bar": "missed, with a mean error in a change of 0.92 eV, against a bar of 0.35 and 1.76 for predicting no change", "least_change_taken_as_resolved": "0.95 eV"}, "conduction offset": {"bar": "missed, with a mean error in a change of 0.70 eV, against a bar of 0.35 and 1.42 for predicting no change", "least_change_taken_as_resolved": "0.95 eV"}}}, "no_result": "The band edges of bulk La₂S₃ couldn't be calculated, so no DFT was run on the interface. The electrons did not reach self-consistency.", "run_times": ["structure search with the learned potential PET-MAD and D3 (128 atoms): 159 s on 16 vCPUs (AMD EPYC).", "r²SCAN+rVV10 potentials and edges of a bulk crystal in our DFT code, 2 runs (4 to 20 atoms): 8 to 9 s each on 16 vCPUs (AMD EPYC, Intel Xeon).", "HSE06 band edges of a bulk crystal in our DFT code (4 atoms): 13 s on 16 vCPUs (AMD EPYC).", "HSE06 band edges of a bulk crystal in our DFT code (20 atoms): 6 s on 60 vCPUs (AMD EPYC)."]}